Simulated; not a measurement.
{"reaction": "Ir(acac)3 + AlH3 → IrH(acac)2 + AlH2(acac)", "what": "Exchange of ligands in the gas: acac on Ir changes places with H on the Al of AlH3.", "abbreviations": {"acac": "acetylacetonate, C5H7O2"}, "about": "One reaction of two uncharged molecules in the gas. The first is a precursor for atomic layer or chemical vapour deposition, a fragment of one or the product of its earlier exchanges, and the other a co-reactant, etchant, by-product or radical that it may meet. Such reactions run where doses overlap, and are only analogues of those on a surface. The reaction was listed by rule, so the same pair may react faster in another way, and its molecules may never have been made. Each is taken as a monomer, though some, such as BH3 and many of Al's, dimerise. Formulas show which atoms are joined, and no multiple bonds.", "method": {"program": "PySCF 2.15.1, in Gaussian basis sets with density fitting. Elements beyond Kr have scalar-relativistic core potentials, and lighter ones no relativity.", "search": "The learned potential OrbMol-v2 searched each molecule's shapes, conformers and spins. It sought the path from random guesses with the bonds half made, and by drawing the free molecules together, and followed each saddle down on both sides. Isomers of one complex are taken to interconvert freely.", "structures": "The lowest few forms of each molecule and the lowest path's saddles were relaxed in ωB97X-D3(BJ), in def2-TZVP with def2-SVP on C and H. So were that path's intermediates, and the reactants' complex and the deepest one where the potential binds them by over 34 kJ/mol, in one whole spin. That functional also gave the harmonic vibrations (by finite differences), the dipoles, the Mayer bond orders and the Hirshfeld charges, whose free atoms are spherical, spin-restricted Hartree–Fock ones.", "energies": "Single points on those structures in def2-TZVPD, with no counterpoise correction. ωB97M-V is the main method, and each molecule has the spin that is lowest in it. Open shells are unrestricted, and so is a singlet saddle, pair's complex or molecule with a partly filled d shell, where ωB97X-D3(BJ) finds that lower. Those states were tested for stability only in that functional, from which the others start. The d⁰ molecules of Cr, Ru and Os were tested too, unless a doubt says otherwise, but are taken as open shells only where all four functionals prefer that by 8 kJ/mol or more, since exact exchange favours it. Other singlet molecules are restricted and untested. r²SCAN has no exact exchange, and usually puts barriers too low. Spin–orbit coupling is left out, but for the levels of free O, OH and halogen atoms, which are from separate first-order PBE0 runs in our DFT code.", "thermal_terms": "Ideal gases at 1 bar, of rigid rotors with unscaled harmonic vibrations, each in one conformer. The entropy of modes under about 100 cm⁻¹ is damped by Grimme's formula. All the methods share these terms.", "rates": "Transition-state theory from the free reactants over each saddle, with Eckart's tunnelling. That is in series with their meeting, as hard spheres 5 Å across, and with the products' parting, by detailed balance with such a meeting (or for a single product, with its falling apart at kT/h). They're forward rates, in the limit of high pressure, with any complex in a steady state. An error of 10 kJ/mol changes one eightfold at 300 °C. The shared entropies' error can be tenfold too, and isn't in the spread."}, "known_errors": ["Against measurements on small molecules, ωB97M-V missed three of our five marks. Its reaction enthalpies are off by 7 kJ/mol on average (8%) in 27 cases with no transition metal, which passed, and by 20 (24%) in 14 with one, which missed. Its 16 rates of abstraction are off threefold on average, which passed. Its 12 other rates are off twentyfold, and their changes between like cases by 106%, which missed. The worst are its only two of transition metals: Ti(NMe2)4 with NH3 is ten million times too slow, for no known reason, and Fe(CO)4 with H2, which changes spin, 20,000 times too fast. Its 20 activation energies are off by 7 kJ/mol (42%), which missed. In that order CCSD(T), which lacks that Ti case, is off by 6%, 16%, elevenfold, eightfold and 21%. Four more cases have no calculated rate. Nearly all the rates are of silanes and germanes, and none is of Mo, W, Ru, Rh or Ir, nor of an exchange between centres, a silylation, an addition to an oxo or a transfer of O.", "In 47 random cases with a rate, most of them small, a separate search from other random starts gave one over ten times higher in 1 (2%), by 300,000 times, and over ten times lower in 2.", "DFT refines only the potential's lowest saddle for a stage, unless that fails. "], "molecules": {"Ir(acac)3": {"spin": "singlet", "reacting_bonds": ["Ir–O 2.01 Å, order 0.56; summed over that group's 2 donor atoms, 1.12"], "charges_e": ["Ir +0.36"], "dipole_D": 0.0, "symmetry_number": 6}, "AlH3": {"spin": "singlet", "reacting_bonds": ["Al–H 1.59 Å, order 0.95"], "charges_e": ["Al +0.49"], "dipole_D": 0.0, "symmetry_number": 6}, "IrH(acac)2": {"spin": "singlet", "reacting_bonds": ["Ir–H 1.53 Å, order 1.00"], "charges_e": ["Ir +0.27"], "dipole_D": 0.65, "symmetry_number": 2}, "AlH2(acac)": {"spin": "singlet", "reacting_bonds": ["Al–O 1.84 Å, order 0.69; summed over that group's 2 donor atoms, 1.38"], "charges_e": ["Al +0.41"], "dipole_D": 5.37, "symmetry_number": 2}}, "reaction_enthalpy_at_298_K_kJ_mol": {"ωB97M-V": -179.3, "PW6B95-D3(BJ)": -190.2, "PBE0-D3(BJ)": -185.2, "r²SCAN-D4": -178.6, "range": "11.6 kJ/mol, 6% of their mean size", "signs": "agree"}, "of_which_zero_point_kJ_mol": 8.3, "reaction_entropy_at_298_K_J_mol_K": 46.6, "ωB97M-V_reaction_free_energy_at_1_bar_kJ_mol": {"100 °C": -197.4, "200 °C": -203.2, "300 °C": -209.1, "400 °C": -215.1}, "paths": [{"whole_spin": "singlet", "tries": 428, "path": "The lowest found. A lower one may exist.", "stages": [{"imaginary_mode_cm-1": "110i", "enthalpy_over_the_free_reactants_at_298_K_kJ_mol": {"ωB97M-V": -58.7, "PW6B95-D3(BJ)": -56.8, "PBE0-D3(BJ)": -59.7, "r²SCAN-D4": -53.3, "range": "6.4 kJ/mol, 11% of their mean size", "signs": "agree"}, "of_which_zero_point_kJ_mol": 12.0, "entropy_at_298_K_J_mol_K": -153.7, "parting": ["Ir–O 2.00 Å, order 0.58; summed over that group's 2 donor atoms, 1.05", "Al–H 1.93 Å, order 0.28"], "forming": ["Ir–H 1.59 Å, order 0.70", "Al–O 2.39 Å, order 0.16"], "other_bonds_between_the_two": ["Ir–Al 2.69 Å, order 0.37", "C–Al 2.07 Å, order 0.69"], "charge_on_the_first_reactants_atoms_e": 0.15, "structure_Å": "Ir 0.00 0.00 0.00; C 3.27 2.49 1.45; H 4.24 2.37 0.94; H 3.11 3.57 1.61; H 3.28 1.96 2.42; C 2.19 1.97 0.56; O 1.45 1.06 1.02; C 2.03 2.45 -0.81; H 2.93 2.97 -1.17; C 0.84 3.35 -0.99; C 0.55 3.79 -2.42; H 0.01 2.97 -2.92; H -0.07 4.69 -2.42; H 1.48 3.95 -2.99; O 0.15 3.72 -0.07; C -0.70 -1.40 4.06; H -1.21 -0.94 4.92; H -1.14 -2.38 3.85; H 0.36 -1.57 4.31; C -0.78 -0.55 2.81; O -0.19 -1.05 1.80; C -1.48 0.67 2.85; H -1.91 0.95 3.81; C -1.75 1.52 1.76; C -2.60 2.74 1.96; H -2.92 2.87 3.00; H -2.01 3.62 1.64; H -3.48 2.68 1.31; O -1.35 1.37 0.56; C -2.70 -2.77 -1.80; H -2.57 -3.77 -2.23; H -3.15 -2.11 -2.56; H -3.40 -2.82 -0.96; C -1.40 -2.17 -1.34; O -1.53 -1.06 -0.74; C -0.19 -2.85 -1.60; H -0.27 -3.80 -2.14; C 1.09 -2.44 -1.24; C 2.29 -3.27 -1.59; H 2.99 -2.65 -2.17; H 2.81 -3.56 -0.66; H 2.03 -4.17 -2.16; O 1.38 -1.36 -0.59; Al 1.90 0.63 -1.79; H 0.01 0.75 -1.41; H 3.37 0.04 -1.55; H 1.40 0.60 -3.31"}], "lowest_complexes_found": [{"what": "the products' complex", "enthalpy_over_the_free_reactants_at_298_K_kJ_mol": {"ωB97M-V": -279.6, "PW6B95-D3(BJ)": -285.5, "PBE0-D3(BJ)": -281.9, "r²SCAN-D4": -279.2, "range": "6.3 kJ/mol, 2% of their mean size", "signs": "agree"}, "entropy_at_298_K_J_mol_K": -144.9, "parting": ["Ir–O 3.72 Å, order 0.00", "Al–H 4.01 Å, order 0.00"], "forming": ["Ir–H 1.61 Å, order 0.90", "Al–O 1.85 Å, order 0.73; summed over that group's 2 donor atoms, 1.42"], "other_bonds_between_the_two": ["Ir–Al 2.64 Å, order 0.29", "Ir–H 1.77 Å, order 0.34", "O–Al 2.06 Å, order 0.38"], "charge_on_the_first_reactants_atoms_e": 0.04}, {"what": "the reactants' complex", "enthalpy_over_the_free_reactants_at_298_K_kJ_mol": {"ωB97M-V": -90.8, "PW6B95-D3(BJ)": -91.0, "PBE0-D3(BJ)": -86.6, "r²SCAN-D4": -86.7, "range": "4.4 kJ/mol, 5% of their mean size", "signs": "agree"}, "entropy_at_298_K_J_mol_K": -144.3, "parting": ["Ir–O 2.03 Å, order 0.52; summed over that group's 2 donor atoms, 0.90", "Al–H 1.59 Å, order 0.96"], "forming": ["Ir–H 3.52 Å, order 0.00", "Al–O 1.99 Å, order 0.44"], "charge_on_the_first_reactants_atoms_e": 0.36}]}], "rates": {"°C": [100, 200, 300, 400], "log10_rate_constant_cm3_per_molecule_and_s": {"ωB97M-V": [-9.4, -9.3, -9.4, -9.6], "PW6B95-D3(BJ)": [-9.4, -9.3, -9.4, -9.7], "PBE0-D3(BJ)": [-9.4, -9.3, -9.4, -9.5], "r²SCAN-D4": [-9.4, -9.4, -9.5, -9.9], "range": [0.0, 0.1, 0.1, 0.4]}, "ωB97M-V_log10_chance_per_collision": [0.0, 0.0, -0.1, -0.3], "ωB97M-V_limited_at_300_°C_by": "the reactants' meeting, so this is only a ceiling, and the need to line up can make the real rate far lower", "ωB97M-V_tunnelling_factor_at_the_highest_saddle": [1.0, 1.0, 1.0, 1.0]}, "doubts": ["Some of these results are doubtful; see the notes after them."], "notes_on_the_results": {"doubts": ["On the potential the singlet saddle's descent towards the products stops in a strained form, about 101 kJ/mol over them. The way between the two wasn't sought, so the barrier may be higher.", "Only one of the two searches found the lowest saddle, and it found no other near it. So this pair's saddles are easily missed, and a far lower one may exist.", "Its highest saddle lies below the free reactants in electronic energy, where transition-state theory overstates the rate. No barrier was sought on the way into the complex before it."]}, "run_times": ["search over shapes, conformers and spins, with the learned potential OrbMol-v2, 2 runs (30 to 43 atoms): 172 to 371 s each on 16 vCPUs (AMD EPYC).", "ωB97X-D3(BJ) relaxations and vibrations, and single points in four functionals, in PySCF (43 atoms): 17,334 s on 32 vCPUs (AMD EPYC).", "search over shapes, conformers and spins, with the learned potential OrbMol-v2, 2 runs (4 to 17 atoms): 13 to 36 s each on 4 vCPUs (Intel Xeon).", "ωB97X-D3(BJ) relaxations and vibrations, and single points in four functionals, in PySCF (4 atoms): 15 s on 4 vCPUs (AMD EPYC).", "ωB97X-D3(BJ) relaxations and vibrations, and single points in four functionals, in PySCF (30 atoms): 4,594 s on 16 vCPUs (AMD EPYC).", "ωB97X-D3(BJ) relaxations and vibrations, and single points in four functionals, in PySCF (17 atoms): 460 s on 8 vCPUs (AMD EPYC).", "search for a reaction's path, with the learned potential OrbMol-v2 (47 atoms): 4,113 s on 16 vCPUs (AMD EPYC).", "ωB97X-D3(BJ) saddle search and vibrations, and single points in four functionals, in PySCF (47 atoms): 19,212 s on 32 vCPUs (Intel Xeon).", "ωB97X-D3(BJ) relaxation of a complex, its vibrations, and single points in four functionals, in PySCF, 2 runs (47 atoms): 20,146 to 22,481 s each on 32 vCPUs (AMD EPYC).", "search for a reaction's path, with the learned potential OrbMol-v2 (47 atoms): 3,105 s on 32 vCPUs (AMD EPYC)."]}